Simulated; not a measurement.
{"formula": "Ba3Rh8B6", "space_group": "Fmmm", "property": "plasma frequency and Fermi velocity", "method": {"name": "r²SCAN", "program": "The DFT code and BoltzTraP2 26.3.1", "known_error": "In our tests on 28 metals, its plasma frequencies missed the measured ones by 13% in the median and were mostly too high, most of all in the magnets Fe and FeSn, at 1.7 and 2.6 times the measured."}, "notes": ["BoltzTraP2 interpolated the bands from 433 irreducible k-points. The sums over the Fermi surface are at 300 K, without spin–orbit coupling. The plasma frequency is Drude's, unscreened. All electrons are taken to have one mean free path λ, which isn't calculated. Correlations that make electrons heavier are left out."], "values": {"plasma_frequency_eV": 2.85, "rms_fermi_velocity_1e5_m_per_s": 4.16, "resistivity_times_mean_free_path_1e-16_ohm_m2": 26.7, "lowest_plasma_frequency_eV": 2.58, "highest_plasma_frequency_eV": 3.11, "resistivity_times_mean_free_path_along_best_axis_1e-16_ohm_m2": 23.8, "resistivity_times_mean_free_path_along_worst_axis_1e-16_ohm_m2": 31.4}, "structure": {"cell": {"a": 5.666, "b": 10.258, "c": 17.171}, "sites": [["Ba", "4a", 0, 0, 0], ["Ba", "8i", 0, 0, 0.1853], ["Rh", "8f", 0.25, 0.25, 0.25], ["Rh", "8i", 0, 0, 0.4137], ["Rh", "16j", 0.25, 0.25, 0.0836], ["B", "8h", 0, 0.3378, 0], ["B", "16m", 0, 0.171, 0.3336]], "relaxed_in": "r²SCAN", "starting_structure": "a guess, made by putting other elements into another crystal's structure, and relaxing or resizing it with learned potentials"}, "ground_state": {"method": "r²SCAN", "program": "dft", "energy_above_hull_meV_per_atom": 0, "magnetic_order": "none"}, "notes_on_the_results": {"notes": ["The plasma frequency is 3.11 eV along a, 2.84 along b and 2.58 along c, with a root mean square of 2.85. On their own k-mesh, these sums have 0.26 states per eV and atom at the Fermi level.", "The resistivity times λ is 23.8 × 10⁻¹⁶ Ω m² along a, 26.0 along b and 31.4 along c, with a harmonic mean of 26.7."]}, "run_times": {"this_property": ["r²SCAN single point with band energies, 5 runs (17 atoms, 192 k-points): from 15 s (bands at 70 k-points) to 35 s (bands at 433 k-points) on 16 vCPUs (AMD EPYC), summing to 2.2 min.", "BoltzTraP2, band interpolation and Boltzmann transport, 3 runs (17 atoms, 6 bands): from 3 s (70 irreducible k-points) to 4 s (433 irreducible k-points) on 4 vCPUs (AMD EPYC), summing to 10 s.", "Together these used 37 vCPU-minutes."]}}